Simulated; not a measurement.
{"series": "Ru in conducting carbides, between the sites", "what_changes": "the host", "about": "These values are gathered from the members' own records, and the series may have further members that aren't given here. A pair of members is compared in the methods that have both. The methods disagree on it if two put it in opposite orders, each by more than any stated margin, and it's otherwise too close to tell if one is within that margin. Signs are counted likewise. A percentage is null where the mean size is within the margin. Agreement between methods doesn't show that they're right.", "quantities": [{"quantity": "the solution energy from the guest's element, in eV", "methods_and_checks": [{"for": ["TiC", "Ti₂AlC", "Ti₃SiC₂", "V₂AlC", "ZrC", "NbC", "Mo₂C", "hexagonal MoC", "HfC", "TaC", "Ta₂AlC", "Ta₂C", "WC", "W₂C"], "about": "Calculated in the DFT code at 0 K, at r²SCAN's structures, which began from a learned potential's search. The other methods are single points. These solution energies haven't been checked against measurements."}, {"for": ["VC"], "about": "The other methods are single points. These solution energies haven't been checked against measurements."}], "members": [{"member": "TiC", "r²SCAN": 7.85, "PBEsol": 7.59, "RPBE": 7.29, "optB86b-vdW": 7.72}, {"member": "Ti₂AlC", "r²SCAN": 0.51, "PBEsol": 0.72, "RPBE": 0.62, "optB86b-vdW": 0.61}, {"member": "Ti₃SiC₂", "r²SCAN": 0.5, "PBEsol": 0.85, "RPBE": 0.67, "optB86b-vdW": 0.88}, {"member": "VC"}, {"member": "V₂AlC", "r²SCAN": 2.96, "PBEsol": 3.08, "RPBE": 2.78, "optB86b-vdW": 2.87}, {"member": "ZrC", "r²SCAN": 7.47, "PBEsol": 7.69, "RPBE": 7.31, "optB86b-vdW": 7.65}, {"member": "NbC", "note": "Its own record lists a doubt.", "r²SCAN": 7.62, "PBEsol": 7.98, "RPBE": 7.51, "optB86b-vdW": 7.84}, {"member": "Mo₂C", "note": "A structure with a host atom further away lies about 0.2 eV lower, and isn't counted. Its own record lists a doubt.", "r²SCAN": 5.31, "PBEsol": 5.43, "RPBE": 5.27, "optB86b-vdW": 5.23}, {"member": "hexagonal MoC", "r²SCAN": 9.06, "PBEsol": 8.96, "RPBE": 8.76, "optB86b-vdW": 8.96}, {"member": "HfC", "r²SCAN": 8.67, "PBEsol": 8.79, "RPBE": 8.34, "optB86b-vdW": 8.72}, {"member": "TaC", "r²SCAN": 8.91, "PBEsol": 9.11, "RPBE": 8.68, "optB86b-vdW": 8.95}, {"member": "Ta₂AlC", "r²SCAN": 1.33, "PBEsol": 1.48, "RPBE": 1.36, "optB86b-vdW": 1.39}, {"member": "Ta₂C", "r²SCAN": 6.02, "PBEsol": 5.7, "RPBE": 5.65, "optB86b-vdW": 5.66}, {"member": "WC", "r²SCAN": 10.93, "PBEsol": 10.99, "RPBE": 10.53, "optB86b-vdW": 10.8}, {"member": "W₂C", "r²SCAN": 5.04, "PBEsol": 5.04, "RPBE": 5.0, "optB86b-vdW": 4.83}]}, {"quantity": "the migration barrier as an interstitial, along the easiest direction, in eV", "methods_and_checks": [{"for": ["TiC", "Ti₂AlC", "Ti₃SiC₂", "V₂AlC", "ZrC", "NbC", "Mo₂C", "hexagonal MoC", "HfC", "TaC", "Ta₂AlC", "Ta₂C", "WC", "W₂C"], "about": "Calculated in the DFT code at 0 K, at r²SCAN's structures, which began from a learned potential's search. The other methods are single points. Interstitials' barriers in compounds haven't been checked against measurements."}, {"for": ["VC"], "about": "The other methods are single points. Interstitials' barriers in compounds haven't been checked against measurements."}], "members": [{"member": "TiC", "r²SCAN": 1.18, "PBEsol": 1.43, "RPBE": 1.28, "optB86b-vdW": 1.24}, {"member": "Ti₂AlC", "r²SCAN": 0.59, "PBEsol": 0.56, "RPBE": 0.55, "optB86b-vdW": 0.55}, {"member": "Ti₃SiC₂", "r²SCAN": 1.01, "PBEsol": 0.94, "RPBE": 0.86, "optB86b-vdW": 0.93}, {"member": "VC"}, {"member": "V₂AlC", "r²SCAN": 0.42, "PBEsol": 0.41, "RPBE": 0.37, "optB86b-vdW": 0.41}, {"member": "ZrC", "r²SCAN": 0.86, "PBEsol": 0.71, "RPBE": 0.76, "optB86b-vdW": 0.73}, {"member": "NbC", "note": "Its own record lists a doubt.", "r²SCAN": 1.1, "PBEsol": 1.03, "RPBE": 1.07, "optB86b-vdW": 1.02}, {"member": "Mo₂C", "note": "A structure with a host atom further away lies about 0.2 eV lower, and isn't counted. Its own record lists a doubt.", "r²SCAN": 0.73, "PBEsol": 0.68, "RPBE": 0.67, "optB86b-vdW": 0.67}, {"member": "hexagonal MoC", "r²SCAN": 1.02, "PBEsol": 1.27, "RPBE": 0.99, "optB86b-vdW": 1.06}, {"member": "HfC", "r²SCAN": 0.89, "PBEsol": 0.77, "RPBE": 0.81, "optB86b-vdW": 0.79}, {"member": "TaC", "r²SCAN": 1.15, "PBEsol": 1.12, "RPBE": 1.13, "optB86b-vdW": 1.11}, {"member": "Ta₂AlC", "r²SCAN": 0.44, "PBEsol": 0.44, "RPBE": 0.38, "optB86b-vdW": 0.43}, {"member": "Ta₂C", "r²SCAN": 2.92, "PBEsol": 3.08, "RPBE": 2.91, "optB86b-vdW": 2.97}, {"member": "WC", "r²SCAN": 0.9, "PBEsol": 0.57, "RPBE": 0.82, "optB86b-vdW": 0.74}, {"member": "W₂C", "r²SCAN": 0.77, "PBEsol": 0.79, "RPBE": 0.75, "optB86b-vdW": 0.79}]}]}